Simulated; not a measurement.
{"series": "Diffusion of Mg along grain boundaries of Ir (fcc)", "what_changes": "the boundary", "about": "These values are gathered from the members' own records, and the series may have further members that aren't given here. A pair of members is compared in the methods that have both. The methods disagree on it if two put it in opposite orders, each by more than any stated margin, and it's otherwise too close to tell if one is within that margin. Signs are counted likewise. A percentage is null where the mean size is within the margin. Agreement between methods doesn't show that they're right.", "quantities": [{"quantity": "activation energy in the easiest direction, in eV", "methods_and_checks": ["r²SCAN forms and saddles in the DFT code, from a learned potential's search, with the other methods as single points on those structures, scaled to their own lattices. They're at 0 K, with one defect in a small periodic cell. Each activation energy counts from the lowest state in its own cell, so a boundary that binds the mover can have a higher one than the crystal and still carry more. H, B, C, N and O were made to travel only as interstitials. This sort missed its lab check, of activation energies in metals. Differences between guests in one metal were off by 0.41 eV, or 148% of their measured size. Differences between metals' self-diffusion were off by 0.50 eV, or 54% of their measured size. Most guests' measurements are of the triple product, which includes segregation, and were compared with the route's top over the guest in the perfect crystal. The median of three of our higher-energy boundaries stood for a polycrystal. Each was taken in its easiest direction, though a real polycrystal needs the harder ones too."], "members": [{"member": "Σ3 (111)[1-10] symmetric tilt boundary", "r²SCAN": 3.68, "PBEsol": 4.01, "RPBE": 3.43}, {"member": "Σ11 (113)[1-10] symmetric tilt boundary", "r²SCAN": 2.8, "PBEsol": 3.0, "RPBE": 2.61}, {"member": "Σ3 (112)[1-10] symmetric tilt boundary", "r²SCAN": 3.09, "PBEsol": 3.28, "RPBE": 2.8}, {"member": "Σ9 (221)[1-10] symmetric tilt boundary", "r²SCAN": 2.78, "PBEsol": 2.87, "RPBE": 2.51}, {"member": "Σ5 (001) twist boundary", "r²SCAN": 2.89, "PBEsol": 2.99, "RPBE": 2.69}, {"member": "Σ7 (321)[-111] symmetric tilt boundary", "r²SCAN": 2.73, "PBEsol": 2.79, "RPBE": 2.47}, {"member": "Σ9 (114)[1-10] symmetric tilt boundary", "note": "For Mg as an interstitial, or on a site beside an interstitial Ir atom, at the boundary: the host can rebuild around it into a structure that is 0.58 eV lower in r²SCAN, at the relaxations' settings. That was set aside, so its forms here are only metastable, and a route through rebuilt ones might have a lower top.", "r²SCAN": 2.51, "PBEsol": 2.74, "RPBE": 2.33}, {"member": "Σ5 (210)[001] symmetric tilt boundary", "r²SCAN": 2.97, "PBEsol": 3.2, "RPBE": 2.81}, {"member": "Σ5 (310)[001] symmetric tilt boundary", "note": "For Mg as an interstitial, or on a site beside an interstitial Ir atom, at the boundary: its highest hop along [1-30] moves 5 atoms at once, by 9.2 Å in all, in a cell only 9.8 Å wide, so its barrier may depend on that width.", "r²SCAN": 2.79, "PBEsol": 2.83, "RPBE": 2.67}], "agreement": {"margin": 0.05, "all methods": {"on_each_member's_sign": {"agree": 9, "disagree": 0}, "on_each_pair's_order": {"agree": 27, "disagree": 1, "too_close_to_tell": 8}}, "PBEsol against r²SCAN": {"on_each_member's_sign": {"agree": 9, "disagree": 0}, "on_each_pair's_order": {"agree": 29, "disagree": 0, "too_close_to_tell": 7}, "mean_difference": 0.163, "mean_absolute_difference_as_percent_of_the_mean_size": 5.6, "mean_absolute_difference_in_changes_between_members_as_percent_of_their_mean_size": 32.9}, "RPBE against r²SCAN": {"on_each_member's_sign": {"agree": 9, "disagree": 0}, "on_each_pair's_order": {"agree": 30, "disagree": 0, "too_close_to_tell": 6}, "mean_difference": -0.213, "mean_absolute_difference_as_percent_of_the_mean_size": 7.3, "mean_absolute_difference_in_changes_between_members_as_percent_of_their_mean_size": 19.7}}}, {"quantity": "segregation energy of the lowest state, in eV (negative where it's bound)", "methods_and_checks": ["r²SCAN forms and saddles in the DFT code, from a learned potential's search, with the other methods as single points on those structures, scaled to their own lattices. They're at 0 K, with one defect in a small periodic cell. Each activation energy counts from the lowest state in its own cell, so a boundary that binds the mover can have a higher one than the crystal and still carry more. H, B, C, N and O were made to travel only as interstitials. This sort missed its lab check, of activation energies in metals. Differences between guests in one metal were off by 0.41 eV, or 148% of their measured size. Differences between metals' self-diffusion were off by 0.50 eV, or 54% of their measured size. Most guests' measurements are of the triple product, which includes segregation, and were compared with the route's top over the guest in the perfect crystal. The median of three of our higher-energy boundaries stood for a polycrystal. Each was taken in its easiest direction, though a real polycrystal needs the harder ones too."], "members": [{"member": "Σ3 (111)[1-10] symmetric tilt boundary", "r²SCAN": -0.19, "PBEsol": -0.2, "RPBE": -0.18}, {"member": "Σ11 (113)[1-10] symmetric tilt boundary", "r²SCAN": -0.21, "PBEsol": -0.24, "RPBE": -0.23}, {"member": "Σ3 (112)[1-10] symmetric tilt boundary", "r²SCAN": -0.15, "PBEsol": -0.12, "RPBE": -0.12}, {"member": "Σ9 (221)[1-10] symmetric tilt boundary", "r²SCAN": -0.23, "PBEsol": -0.2, "RPBE": -0.2}, {"member": "Σ5 (001) twist boundary", "r²SCAN": -0.5, "PBEsol": -0.55, "RPBE": -0.53}, {"member": "Σ7 (321)[-111] symmetric tilt boundary", "r²SCAN": -0.17, "PBEsol": -0.19, "RPBE": -0.19}, {"member": "Σ9 (114)[1-10] symmetric tilt boundary", "note": "For Mg as an interstitial, or on a site beside an interstitial Ir atom, at the boundary: the host can rebuild around it into a structure that is 0.58 eV lower in r²SCAN, at the relaxations' settings. That was set aside, so its forms here are only metastable, and a route through rebuilt ones might have a lower top.", "r²SCAN": -0.72, "PBEsol": -0.79, "RPBE": -0.74}, {"member": "Σ5 (210)[001] symmetric tilt boundary", "r²SCAN": -0.52, "PBEsol": -0.6, "RPBE": -0.59}, {"member": "Σ5 (310)[001] symmetric tilt boundary", "note": "For Mg as an interstitial, or on a site beside an interstitial Ir atom, at the boundary: its highest hop along [1-30] moves 5 atoms at once, by 9.2 Å in all, in a cell only 9.8 Å wide, so its barrier may depend on that width.", "r²SCAN": -0.62, "PBEsol": -0.71, "RPBE": -0.66}], "agreement": {"margin": 0.05, "all methods": {"on_each_member's_sign": {"agree": 9, "disagree": 0}, "on_each_pair's_order": {"agree": 27, "disagree": 0, "too_close_to_tell": 9}}, "PBEsol against r²SCAN": {"on_each_member's_sign": {"agree": 9, "disagree": 0}, "on_each_pair's_order": {"agree": 27, "disagree": 0, "too_close_to_tell": 9}, "mean_difference": -0.0322, "mean_absolute_difference_as_percent_of_the_mean_size": 12.4, "mean_absolute_difference_in_changes_between_members_as_percent_of_their_mean_size": 21.0}, "RPBE against r²SCAN": {"on_each_member's_sign": {"agree": 9, "disagree": 0}, "on_each_pair's_order": {"agree": 27, "disagree": 0, "too_close_to_tell": 9}, "mean_difference": -0.0144, "mean_absolute_difference_as_percent_of_the_mean_size": 8.2, "mean_absolute_difference_in_changes_between_members_as_percent_of_their_mean_size": 15.1}}}, {"quantity": "activation energy in the easiest direction less the perfect crystal's, in eV", "methods_and_checks": ["r²SCAN forms and saddles in the DFT code, from a learned potential's search, with the other methods as single points on those structures, scaled to their own lattices. They're at 0 K, with one defect in a small periodic cell. Each activation energy counts from the lowest state in its own cell, so a boundary that binds the mover can have a higher one than the crystal and still carry more. H, B, C, N and O were made to travel only as interstitials. This sort missed its lab check, of activation energies in metals. Differences between guests in one metal were off by 0.41 eV, or 148% of their measured size. Differences between metals' self-diffusion were off by 0.50 eV, or 54% of their measured size. Most guests' measurements are of the triple product, which includes segregation, and were compared with the route's top over the guest in the perfect crystal. The median of three of our higher-energy boundaries stood for a polycrystal. Each was taken in its easiest direction, though a real polycrystal needs the harder ones too."], "members": [{"member": "Σ3 (111)[1-10] symmetric tilt boundary", "r²SCAN": -0.58, "PBEsol": -0.58, "RPBE": -0.54}, {"member": "Σ11 (113)[1-10] symmetric tilt boundary", "r²SCAN": -1.46, "PBEsol": -1.59, "RPBE": -1.36}, {"member": "Σ3 (112)[1-10] symmetric tilt boundary", "r²SCAN": -1.17, "PBEsol": -1.32, "RPBE": -1.17}, {"member": "Σ9 (221)[1-10] symmetric tilt boundary", "r²SCAN": -1.47, "PBEsol": -1.72, "RPBE": -1.46}, {"member": "Σ5 (001) twist boundary", "r²SCAN": -1.36, "PBEsol": -1.6, "RPBE": -1.28}, {"member": "Σ7 (321)[-111] symmetric tilt boundary", "r²SCAN": -1.52, "PBEsol": -1.8, "RPBE": -1.49}, {"member": "Σ9 (114)[1-10] symmetric tilt boundary", "note": "For Mg as an interstitial, or on a site beside an interstitial Ir atom, at the boundary: the host can rebuild around it into a structure that is 0.58 eV lower in r²SCAN, at the relaxations' settings. That was set aside, so its forms here are only metastable, and a route through rebuilt ones might have a lower top.", "r²SCAN": -1.75, "PBEsol": -1.85, "RPBE": -1.64}, {"member": "Σ5 (210)[001] symmetric tilt boundary", "r²SCAN": -1.29, "PBEsol": -1.39, "RPBE": -1.16}, {"member": "Σ5 (310)[001] symmetric tilt boundary", "note": "For Mg as an interstitial, or on a site beside an interstitial Ir atom, at the boundary: its highest hop along [1-30] moves 5 atoms at once, by 9.2 Å in all, in a cell only 9.8 Å wide, so its barrier may depend on that width.", "r²SCAN": -1.47, "PBEsol": -1.76, "RPBE": -1.3}], "agreement": {"margin": 0.05, "all methods": {"on_each_member's_sign": {"agree": 9, "disagree": 0}, "on_each_pair's_order": {"agree": 27, "disagree": 1, "too_close_to_tell": 8}}, "PBEsol against r²SCAN": {"on_each_member's_sign": {"agree": 9, "disagree": 0}, "on_each_pair's_order": {"agree": 29, "disagree": 0, "too_close_to_tell": 7}, "mean_difference": -0.171, "mean_absolute_difference_as_percent_of_the_mean_size": 12.8, "mean_absolute_difference_in_changes_between_members_as_percent_of_their_mean_size": 34.0}, "RPBE against r²SCAN": {"on_each_member's_sign": {"agree": 9, "disagree": 0}, "on_each_pair's_order": {"agree": 29, "disagree": 0, "too_close_to_tell": 7}, "mean_difference": 0.0744, "mean_absolute_difference_as_percent_of_the_mean_size": 5.6, "mean_absolute_difference_in_changes_between_members_as_percent_of_their_mean_size": 20.3}}}, {"quantity": "activation energy of that mover's dilute flux in the easiest direction less the perfect crystal's, in eV (with the segregation energy counted)", "methods_and_checks": ["r²SCAN forms and saddles in the DFT code, from a learned potential's search, with the other methods as single points on those structures, scaled to their own lattices. They're at 0 K, with one defect in a small periodic cell. Each activation energy counts from the lowest state in its own cell, so a boundary that binds the mover can have a higher one than the crystal and still carry more. H, B, C, N and O were made to travel only as interstitials. This sort missed its lab check, of activation energies in metals. Differences between guests in one metal were off by 0.41 eV, or 148% of their measured size. Differences between metals' self-diffusion were off by 0.50 eV, or 54% of their measured size. Most guests' measurements are of the triple product, which includes segregation, and were compared with the route's top over the guest in the perfect crystal. The median of three of our higher-energy boundaries stood for a polycrystal. Each was taken in its easiest direction, though a real polycrystal needs the harder ones too."], "members": [{"member": "Σ3 (111)[1-10] symmetric tilt boundary", "r²SCAN": -0.77, "PBEsol": -0.78, "RPBE": -0.71}, {"member": "Σ11 (113)[1-10] symmetric tilt boundary", "r²SCAN": -1.67, "PBEsol": -1.83, "RPBE": -1.6}, {"member": "Σ3 (112)[1-10] symmetric tilt boundary", "r²SCAN": -1.32, "PBEsol": -1.43, "RPBE": -1.29}, {"member": "Σ9 (221)[1-10] symmetric tilt boundary", "r²SCAN": -1.71, "PBEsol": -1.92, "RPBE": -1.66}, {"member": "Σ5 (001) twist boundary", "r²SCAN": -1.86, "PBEsol": -2.15, "RPBE": -1.8}, {"member": "Σ7 (321)[-111] symmetric tilt boundary", "r²SCAN": -1.69, "PBEsol": -1.99, "RPBE": -1.69}, {"member": "Σ9 (114)[1-10] symmetric tilt boundary", "note": "For Mg as an interstitial, or on a site beside an interstitial Ir atom, at the boundary: the host can rebuild around it into a structure that is 0.58 eV lower in r²SCAN, at the relaxations' settings. That was set aside, so its forms here are only metastable, and a route through rebuilt ones might have a lower top.", "r²SCAN": -2.47, "PBEsol": -2.63, "RPBE": -2.38}, {"member": "Σ5 (210)[001] symmetric tilt boundary", "r²SCAN": -1.81, "PBEsol": -1.98, "RPBE": -1.75}, {"member": "Σ5 (310)[001] symmetric tilt boundary", "note": "For Mg as an interstitial, or on a site beside an interstitial Ir atom, at the boundary: its highest hop along [1-30] moves 5 atoms at once, by 9.2 Å in all, in a cell only 9.8 Å wide, so its barrier may depend on that width.", "r²SCAN": -2.08, "PBEsol": -2.47, "RPBE": -1.96}], "agreement": {"margin": 0.05, "all methods": {"on_each_member's_sign": {"agree": 9, "disagree": 0}, "on_each_pair's_order": {"agree": 31, "disagree": 0, "too_close_to_tell": 5}}, "PBEsol against r²SCAN": {"on_each_member's_sign": {"agree": 9, "disagree": 0}, "on_each_pair's_order": {"agree": 31, "disagree": 0, "too_close_to_tell": 5}, "mean_difference": -0.2, "mean_absolute_difference_as_percent_of_the_mean_size": 11.7, "mean_absolute_difference_in_changes_between_members_as_percent_of_their_mean_size": 25.1}, "RPBE against r²SCAN": {"on_each_member's_sign": {"agree": 9, "disagree": 0}, "on_each_pair's_order": {"agree": 32, "disagree": 0, "too_close_to_tell": 4}, "mean_difference": 0.06, "mean_absolute_difference_as_percent_of_the_mean_size": 3.5, "mean_absolute_difference_in_changes_between_members_as_percent_of_their_mean_size": 7.3}}}]}